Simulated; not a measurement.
{"formula": "YInS3", "space_group": "Ama2", "property": "Bader charges", "method": {"name": "r²SCAN+rVV10, with Bader's analysis of the density", "program": "our DFT code", "known_error": "In our tests on over 100 crystals, our DFT code's and VASP's mean charges of an element differed by 0.01 e in the median, and by about 0.3 e at most, in perchlorates, where our DFT code's match a calculation with all the electrons."}, "notes": ["Sites are numbered by element in the order of the structure's list, and are given only where an element's atoms differ by 0.05 e or more.", "A Bader charge is not an oxidation state: in a salt it's usually smaller, and in an alloy it also counts how the atoms share the space.", "Our own script averages the atoms' charges, and gives any maximum of the density on a bond between two like atoms of a non-metal or metalloid to those atoms.", "The remaining notes are on the crystal's structure and ground state.", "The gap in r²SCAN+rVV10 is typically 20 to 30% too narrow, by our tests."], "values": {"mean_charges_e": {"Y": 2.06, "In": 1.34, "S": -1.13}, "charges_of_unlike_sites_e": {"S1": -0.98, "S2": -1.28, "S3": -1.14}, "mean_basin_volumes_Å3": {"Y": 14.5, "In": 19.0, "S": 32.9}}, "structure": {"cell": {"a": 4.044, "b": 20.574, "c": 6.527}, "sites": [["Y", "4b", 0.25, 0.1706, 0], ["In", "4b", 0.25, 0.3838, 0.0576], ["S", "4b", 0.25, 0.0697, 0.7198], ["S", "4b", 0.25, 0.2763, 0.2554], ["S", "4b", 0.25, 0.3911, 0.6892]], "relaxed_in": "r²SCAN+rVV10", "starting_structure": "a guess, made by putting other elements into a known structure and scaling its cell"}, "ground_state": {"method": "r²SCAN+rVV10", "program": "our DFT code", "energy_above_hull_meV_per_atom": 71, "magnetic_order": "none"}, "notes_on_the_results": {"notes": ["The basins leave out 3% of the cell, where the density is under 0.001 electrons per bohr³."]}, "run_times": {"this_property": ["Our DFT code, r²SCAN+rVV10 single point with Bader charges (10 atoms, 144 k-points): 38 s on 4 vCPUs (AMD EPYC)."]}}